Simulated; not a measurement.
{"formula": "Ra2Te3", "space_group": "P-1", "property": "electric field gradients and quadrupole couplings", "method": {"name": "r²SCAN+rVV10", "program": "dft", "known_error": "In our tests on 74 crystals, 83 quadrupole couplings of various elements lay typically 10% from the measured ones, and within 25% four times in five, though small ones can be far off."}, "notes": ["The gradients are for atoms at rest. Vzz is the tensor's principal value of largest size. A site's number counts its element's sites in the structure's order.", "Spin–orbit coupling is left out, which can move the gradients at and beside Te. In our tests it moved some heavy elements' by next to nothing, and Bi's in Bi₂Se₃ by over half.", "We haven't compared a gradient at Ra with measurement, so the known error doesn't cover it.", "The remaining notes are on the crystal's structure and ground state.", "The crystal's structure is within 0.1 Å of space group C2/m.", "Nearly all the compounds of Ra from which the hull is built are copies of like elements' compounds, so a missing competing phase is likelier than usual.", "Without spin–orbit coupling, a narrow gap in r²SCAN+rVV10 of a compound of Sb, Te, Hg or Tl can be too wide as well as too narrow."], "structure": {"cell": {"a": 5.666, "b": 5.701, "c": 7.312, "alpha": 81.29, "beta": 80.99, "gamma": 73.08}, "sites": [["Ra", "2i", 0.3169, 0.3142, 0.2289], ["Te", "1a", 0, 0, 0], ["Te", "2i", 0.2987, 0.2991, 0.7204]], "relaxed_in": "r²SCAN+rVV10", "starting_structure": "a guess, made by putting other elements into another crystal's structure, with its cell estimated from like compounds, by learned potentials and a fit to DFT's volumes"}, "values": {"sites": {"Ra": {"Vzz_1e21_V_per_m2": 14.1, "asymmetry": 0.06, "Vzz_axis": "at 74° to its shortest bond (to Te)"}, "Te1": {"Vzz_1e21_V_per_m2": 95.2, "asymmetry": 0.13}, "Te2": {"Vzz_1e21_V_per_m2": 36.2, "asymmetry": 0.15}}}, "ground_state": {"method": "r²SCAN+rVV10", "program": "dft", "energy_above_hull_meV_per_atom": 65, "magnetic_order": "none"}, "run_times": {"this_property": ["r²SCAN+rVV10 single point with electric field gradients (5 atoms, 210 k-points): 11 s on 16 vCPUs (Intel Xeon)."]}}